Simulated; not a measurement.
{"material": "F-43m CdSe(111)A on P6₃/mmc MoS₂(0001)", "family": "junctions of semiconductors and insulators", "design": {"substrate": "MoS2", "film": "CdSe F-43m", "fit": 1}, "method": "One abrupt interface between two stoichiometric slabs in vacuum, at 0 K, with the film strained to the substrate. Indices are on the axes of each space group's standard setting. Each crystal was relaxed beforehand in r²SCAN+rVV10 in VASP. The learned potential PET-MAD ranked its faces and endings, and with D3 chose the arrangement, and but for magnetic metals and some other magnets set the film's thinning and inner displacements and each slab's far face, which DFT holds as they are. r²SCAN+rVV10 in our DFT code (PAW, 480 eV, dipole correction) relaxed up to 6 Å on each side of the interface, and the same atoms of each slab alone, for up to three pairs of endings. The values are those of the pair with the highest work of separation less the cost of its two cuts, which is the potential's less what the bare slabs gain in DFT. Band edges are those of the unstrained bulk crystals in HSE06, plus any spin–orbit shift from r²SCAN in VASP, lined up by the atoms' potentials in each slab's middle, and followed to the interface along any field there.", "check_against_measurements": {"summary": "The valence offsets were compared with published measurements on 103 pairs, whatever face was measured, and the conduction offsets on 40, many of them derived from measured gaps. They were 0.91 and 0.93 eV off (root mean square). Half of the valence offsets were within 0.38 eV, but 19 missed by over 1 eV, and the worst by 3.9 eV. Sorted afterwards, those with a face that is said to be made neutral by a partly filled plane, or with a warning of a field, did no better than predicting no change, and those with a gap of over 6 eV were about 1.2 eV off. The work and the dipole are unchecked. About a fifth of the library was added after this comparison: most of its magnets, ordered alloys and semimetals, every crystal of over 24 atoms, and those with Pr, Nd or a noble gas.", "properties": {"valence offset": {"bar": "missed, with a mean error in a change of 0.92 eV, against a bar of 0.35 and 1.76 for predicting no change", "least_change_taken_as_resolved": "0.95 eV"}, "conduction offset": {"bar": "missed, with a mean error in a change of 0.70 eV, against a bar of 0.35 and 1.42 for predicting no change", "least_change_taken_as_resolved": "0.95 eV"}}}, "known_limit": "Our DFT code often warns that a k-mesh, which is shifted off Γ, lacks the crystal's symmetry. For 107 bulk crystals with that warning, the HSE06 gaps were within 0.1 eV of VASP's. Its effect on the slabs is untested.", "warnings": ["Nothing tests how far the two crystals would react in time, or whether this interface could be grown. Other faces, endings or oxygen contents can give very different values."], "caution": "Some of these results are doubtful; see the notes after them.", "substrate": {"formula": "MoS2", "space_group": "P6_3/mmc", "lattice_lengths_A": [3.175, 3.175, 12.402], "face": "(0001)", "cells_in_the_ending": 1, "outer_planes_before_relaxing": "S, Mo at 1.6 Å", "on_the_relaxed_bare_face": "each element's outermost atom lies at a depth of 0.0 Å for S and 1.6 Å for Mo", "hse06_gap_eV": 1.45, "r2scan_rvv10_gap_without_spin_orbit_coupling_eV": 1.01, "spin_orbit_coupling_included": true, "bare_ionisation_energy_eV": 5.73, "bare_electron_affinity_eV": 4.29}, "film": {"formula": "CdSe", "space_group": "F-43m", "lattice_lengths_A": [6.111, 6.111, 6.111], "face": "(111)A", "cells_in_the_ending": 4, "outer_planes_before_relaxing": "Cd₃, Se₄ at 0.9 Å", "on_the_relaxed_bare_face": "each element's outermost atom lies at a depth of 0.0 Å for Cd and 0.1 Å for Se", "note": "The lattice lengths are the unstrained crystal's, and the bare levels the strained film's.", "hse06_gap_eV": 1.39, "r2scan_rvv10_gap_without_spin_orbit_coupling_eV": 1.01, "spin_orbit_coupling_included": true, "bare_ionisation_energy_eV": 5.42, "bare_electron_affinity_eV": 4.03}, "fit": "4 cells of CdSe(111)A on 7 of MoS₂(0001), with [1-10] along [5-4-10], in 61.1 Å² and 140 atoms; the film is strained by −2.8% and −2.8% in the plane and +2.5% along its normal", "values": {"valence_offset_eV": 0.45, "conduction_offset_eV": 0.39, "work_of_separation_J_per_m2": 0.35, "shortest_distance_across_A": 3.17, "interface_dipole_eV": 0.14, "alignment": "staggered (type II), with the lower conduction edge in MoS₂ and the higher valence edge in CdSe"}, "standard_errors": {}, "definitions": {"valence_offset_eV": "The film's valence edge less the substrate's.", "conduction_offset_eV": "The film's conduction edge less the substrate's.", "work_of_separation_J_per_m2": "The energy to part the interface into two relaxed slabs, with the film still strained.", "shortest_distance_across_A": "The shortest distance between an atom of the substrate and one of the film.", "interface_dipole_eV": "How far joining raises the film's levels against the substrate's, from where a common vacuum level puts them."}, "search": ["the learned potential PET-MAD, with D3's dispersion, relaxed 32 placings of 2 pairs of endings, and has a work of separation of 0.40 J/m² for this one", "MoS₂ ends, before relaxing and in one cell of its face, in S, Mo at 1.6 Å", "CdSe(111)A is made neutral by a partly filled outer plane, and ends, before relaxing and in 4 cells of its face, in Cd₃, Se₄ at 0.9 Å"], "other_endings": ["in the same DFT with CdSe ending in Se, Cd₄ at 2.6 Å, which ranks 0.23 J/m² behind: valence offset −0.61 eV, conduction offset −0.66 eV, dipole −0.31 eV and work of separation 0.19 J/m², with a bare ionisation energy of 6.03 eV for CdSe and Se–S nearest across (its joined cell's furthest atom, of Se, moved 2.54 Å; less sure, for a field in a slab, a rearranged joined cell and a rearranged bare slab)"], "bonding": "shortest distance across 3.17 Å (Cd–S, the film's atom first); contacts within 1.17 times their covalent radii and 0.7 Å of both atoms' shortest: none", "structure": {"cell_A": [[-1.587, 8.248, 0.0], [-6.35, -5.499, 0.0], [0.0, 0.0, 61.44]], "symbols": "S Mo S S Mo S S Mo S S Mo S S Mo S S Mo S S Mo S S Mo S S Mo S S Mo S S Mo S S Mo S S Mo S S Mo S S Mo S S Mo S S Mo S S Mo S S Mo S S Mo S S Mo S S Mo S S Mo S S Mo S S Mo S S Mo S S Mo S S Mo S Cd Se Se Se Se Cd Cd Cd Cd Se Se Se Se Cd Cd Cd Cd Se Se Se Se Cd Cd Cd Cd Se Se Se Se Cd Cd Cd Cd Se Se Se Se Cd Cd Cd Cd Se Se Se Se Cd Cd Cd Cd Se Se Se Se Cd Cd Cd", "substrate_atoms": 84, "positions_from_the_learned_potential_A": [[-3.18, -1.83, 6.72], [-4.76, -0.92, 8.27], [-3.18, -1.83, 9.83], [-4.76, -0.92, 12.88], [-3.17, -1.83, 14.43], [-4.76, -0.92, 15.99], [-3.17, -1.83, 19.08], [-4.76, -0.92, 20.64], [-3.17, -1.83, 22.19], [-4.76, -0.93, 25.22], [-3.17, -1.85, 26.77], [-4.75, -0.92, 28.32], [-4.76, 0.92, 6.72], [-6.35, 1.83, 8.27], [-4.76, 0.92, 9.83], [-6.35, 1.83, 12.88], [-4.76, 0.92, 14.43], [-6.35, 1.83, 15.99], [-4.76, 0.92, 19.08], [-6.35, 1.83, 20.64], [-4.76, 0.92, 22.19], [-6.35, 1.82, 25.21], [-4.77, 0.91, 26.76], [-6.35, 1.81, 28.32], [-1.59, 0.92, 6.72], [-3.18, 1.83, 8.27], [-1.59, 0.92, 9.83], [-3.17, 1.83, 12.88], [-1.59, 0.92, 14.43], [-3.17, 1.83, 15.99], [-1.59, 0.92, 19.08], [-3.17, 1.83, 20.64], [-1.59, 0.92, 22.19], [-3.18, 1.82, 25.2], [-1.59, 0.9, 26.76], [-3.18, 1.83, 28.3], [-3.18, 3.67, 6.72], [-4.76, 4.58, 8.27], [-3.18, 3.67, 9.83], [-4.76, 4.58, 12.88], [-3.17, 3.67, 14.43], [-4.76, 4.58, 15.99], [-3.17, 3.67, 19.08], [-4.76, 4.58, 20.64], [-3.17, 3.67, 22.19], [-4.77, 4.57, 25.21], [-3.18, 3.66, 26.76], [-4.76, 4.56, 28.32], [-6.35, 3.67, 6.72], [-6.35, -3.67, 8.27], [-6.35, 3.67, 9.83], [-6.35, -3.67, 12.88], [-6.35, 3.67, 14.43], [-6.35, -3.67, 15.99], [-6.35, 3.67, 19.08], [-6.35, -3.67, 20.64], [-6.35, 3.67, 22.19], [-6.35, -3.67, 25.21], [-6.36, 3.65, 26.77], [-6.37, -3.67, 28.32], [-6.35, -1.83, 6.72], [-1.59, 4.58, 8.27], [-6.35, -1.83, 9.83], [-1.59, 4.58, 12.88], [-6.35, -1.83, 14.43], [-1.59, 4.58, 15.99], [-6.35, -1.83, 19.08], [-1.59, 4.58, 20.64], [-6.35, -1.83, 22.19], [-1.59, 4.57, 25.21], [-6.36, -1.84, 26.77], [-1.6, 4.58, 28.32], [-1.59, 6.42, 6.72], [-1.59, -0.92, 8.27], [-1.59, 6.42, 9.83], [-1.59, -0.92, 12.88], [-1.59, 6.42, 14.43], [-1.59, -0.92, 15.99], [-1.59, 6.42, 19.08], [-1.59, -0.92, 20.64], [-1.59, 6.42, 22.19], [-1.59, -0.93, 25.21], [-1.59, 6.4, 26.77], [-1.59, -0.92, 28.32], [-4.1, -0.68, 54.72], [-4.17, 5.81, 53.41], [-3.34, 1.51, 53.39], [-6.38, -1.12, 53.41], [-7.28, 2.99, 53.81], [-1.66, 6.35, 52.57], [-0.82, 1.95, 52.57], [-4.11, -0.7, 51.95], [-5.06, 3.41, 52.57], [-1.71, 6.21, 49.86], [-0.92, 2.08, 49.86], [-4.09, -0.66, 49.47], [-4.89, 3.46, 49.87], [-5.68, 1.17, 48.8], [-4.89, -2.95, 48.8], [-1.71, -0.21, 48.8], [-2.51, 3.92, 48.8], [-5.68, 1.17, 46.17], [-4.89, -2.95, 46.17], [-1.71, -0.2, 46.17], [-2.51, 3.92, 46.17], [-3.3, 1.63, 45.19], [-4.09, 5.75, 45.19], [-7.27, 3.0, 45.19], [-6.48, -1.12, 45.19], [-3.3, 1.63, 42.55], [-4.09, 5.75, 42.55], [-7.27, 3.0, 42.55], [-6.48, -1.12, 42.55], [-0.92, 2.09, 41.57], [-1.71, 6.21, 41.57], [-4.89, 3.46, 41.57], [-4.09, -0.66, 41.57], [-0.92, 2.09, 38.94], [-1.71, 6.21, 38.94], [-4.89, 3.46, 38.94], [-4.09, -0.66, 38.94], [-4.89, -2.95, 37.96], [-5.68, 1.17, 37.96], [-2.51, 3.92, 37.96], [-1.71, -0.21, 37.96], [-4.88, -2.95, 35.3], [-5.68, 1.18, 35.35], [-2.51, 3.94, 35.35], [-1.71, -0.19, 35.35], [-4.07, 5.78, 34.3], [-3.3, 1.64, 34.38], [-6.49, -1.1, 34.31], [-7.27, 2.99, 34.3], [-3.77, 5.87, 31.7], [-3.28, 1.65, 31.75], [-6.7, -0.85, 31.7], [-7.34, 2.71, 31.69], [-0.69, 2.14, 31.43], [-4.18, -0.82, 31.41], [-4.98, 3.65, 31.46]], "relaxed_positions_A": [[-3.18, -1.83, 6.72], [-4.76, -0.92, 8.27], [-3.18, -1.83, 9.83], [-4.76, -0.92, 12.88], [-3.17, -1.83, 14.43], [-4.76, -0.92, 15.99], [-3.17, -1.83, 19.08], [-4.76, -0.92, 20.64], [-3.17, -1.83, 22.19], [-4.76, -0.93, 25.25], [-3.17, -1.84, 26.8], [-4.76, -0.92, 28.35], [-4.76, 0.92, 6.72], [-6.35, 1.83, 8.27], [-4.76, 0.92, 9.83], [-6.35, 1.83, 12.88], [-4.76, 0.92, 14.43], [-6.35, 1.83, 15.99], [-4.76, 0.92, 19.08], [-6.35, 1.83, 20.64], [-4.76, 0.92, 22.19], [-6.35, 1.83, 25.24], [-4.76, 0.91, 26.79], [-6.35, 1.82, 28.35], [-1.59, 0.92, 6.72], [-3.18, 1.83, 8.27], [-1.59, 0.92, 9.83], [-3.17, 1.83, 12.88], [-1.59, 0.92, 14.43], [-3.17, 1.83, 15.99], [-1.59, 0.92, 19.08], [-3.17, 1.83, 20.64], [-1.59, 0.92, 22.19], [-3.18, 1.82, 25.23], [-1.59, 0.91, 26.79], [-3.18, 1.83, 28.33], [-3.18, 3.67, 6.72], [-4.76, 4.58, 8.27], [-3.18, 3.67, 9.83], [-4.76, 4.58, 12.88], [-3.17, 3.67, 14.43], [-4.76, 4.58, 15.99], [-3.17, 3.67, 19.08], [-4.76, 4.58, 20.64], [-3.17, 3.67, 22.19], [-4.77, 4.57, 25.24], [-3.18, 3.66, 26.78], [-4.77, 4.56, 28.35], [-6.35, 3.67, 6.72], [-6.35, -3.67, 8.27], [-6.35, 3.67, 9.83], [-6.35, -3.67, 12.88], [-6.35, 3.67, 14.43], [-6.35, -3.67, 15.99], [-6.35, 3.67, 19.08], [-6.35, -3.67, 20.64], [-6.35, 3.67, 22.19], [-6.35, -3.67, 25.24], [-6.36, 3.65, 26.8], [-6.36, -3.67, 28.35], [-6.35, -1.83, 6.72], [-1.59, 4.58, 8.27], [-6.35, -1.83, 9.83], [-1.59, 4.58, 12.88], [-6.35, -1.83, 14.43], [-1.59, 4.58, 15.99], [-6.35, -1.83, 19.08], [-1.59, 4.58, 20.64], [-6.35, -1.83, 22.19], [-1.59, 4.58, 25.24], [-6.35, -1.84, 26.8], [-1.6, 4.58, 28.35], [-1.59, 6.42, 6.72], [-1.59, -0.92, 8.27], [-1.59, 6.42, 9.83], [-1.59, -0.92, 12.88], [-1.59, 6.42, 14.43], [-1.59, -0.92, 15.99], [-1.59, 6.42, 19.08], [-1.59, -0.92, 20.64], [-1.59, 6.42, 22.19], [-1.59, -0.93, 25.24], [-1.59, 6.41, 26.8], [-1.59, -0.92, 28.36], [-4.09, -0.66, 54.73], [-4.16, 5.83, 53.41], [-3.34, 1.53, 53.39], [-6.38, -1.1, 53.42], [-7.27, 3.0, 53.81], [-1.66, 6.37, 52.57], [-0.81, 1.96, 52.57], [-4.11, -0.68, 51.96], [-5.05, 3.43, 52.58], [-1.71, 6.23, 49.87], [-0.91, 2.1, 49.87], [-4.09, -0.65, 49.48], [-4.89, 3.48, 49.87], [-5.68, 1.19, 48.81], [-4.88, -2.94, 48.81], [-1.71, -0.19, 48.81], [-2.5, 3.93, 48.81], [-5.68, 1.19, 46.17], [-4.88, -2.94, 46.17], [-1.71, -0.19, 46.17], [-2.5, 3.94, 46.17], [-3.29, 1.64, 45.19], [-4.09, 5.77, 45.19], [-7.26, 3.02, 45.19], [-6.47, -1.11, 45.19], [-3.29, 1.64, 42.56], [-4.09, 5.77, 42.56], [-7.26, 3.02, 42.56], [-6.47, -1.11, 42.56], [-0.91, 2.1, 41.58], [-1.71, 6.23, 41.58], [-4.88, 3.48, 41.58], [-4.09, -0.65, 41.58], [-0.91, 2.1, 38.94], [-1.71, 6.23, 38.94], [-4.88, 3.48, 38.94], [-4.09, -0.65, 38.94], [-4.88, -2.94, 37.96], [-5.68, 1.19, 37.96], [-2.5, 3.93, 37.96], [-1.71, -0.19, 37.96], [-4.88, -2.95, 35.28], [-5.68, 1.17, 35.34], [-2.5, 3.95, 35.34], [-1.7, -0.19, 35.34], [-4.06, 5.78, 34.3], [-3.3, 1.65, 34.41], [-6.48, -1.1, 34.31], [-7.27, 2.99, 34.31], [-3.77, 5.86, 31.66], [-3.28, 1.66, 31.75], [-6.69, -0.86, 31.68], [-7.36, 2.68, 31.67], [-0.69, 2.13, 31.48], [-4.16, -0.81, 31.47], [-5.01, 3.65, 31.5]], "largest_force_eV_per_A": 0.055}, "notes_on_the_results": {"warnings": ["The slab of CdSe carries a field, by which its levels are put 0.20 eV lower at the interface than in its middle. The values are less sure for that.", "CdSe's bare levels, and so the dipole, are those of its partly filled plane, and may be far from a real surface's. So may the line-up, where the crystals hardly bond."]}, "run_times": ["structure search with the learned potential PET-MAD and D3 (140 atoms): 286 s on 16 vCPUs (AMD EPYC).", "r²SCAN+rVV10 potentials and edges of a bulk crystal in our DFT code, 2 runs (2 to 6 atoms): 5 to 6 s each on 16 vCPUs (Intel Xeon).", "HSE06 band edges of a bulk crystal in our DFT code, 2 runs (2 to 6 atoms): 6 to 11 s each on 16 vCPUs (AMD EPYC, Intel Xeon).", "r²SCAN+rVV10 relaxation of a slab in our DFT code, 5 runs (56 to 140 atoms): 34 to 353 s each on 16 vCPUs (AMD EPYC, Intel Xeon).", "r²SCAN+rVV10 single point of a slab in our DFT code, 5 runs (56 to 140 atoms): 76 to 308 s each on 16 vCPUs (AMD EPYC)."]}